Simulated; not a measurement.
{"material": "I23 Bi₁₂GeO₂₀(100) on P2₁/c La₂SiO₅(100)", "family": "junctions of semiconductors and insulators", "design": {"substrate": "La2SiO5", "film": "Bi12GeO20", "fit": 1}, "method": "One abrupt interface between two stoichiometric slabs in vacuum, at 0 K, with the film strained to the substrate. Indices are on the axes of each space group's standard setting. Each crystal was relaxed beforehand in r²SCAN+rVV10 in VASP. The learned potential PET-MAD ranked its faces and endings, and with D3 chose the arrangement, and but for magnetic metals and some other magnets set the film's thinning and inner displacements and each slab's far face, which DFT holds as they are. r²SCAN+rVV10 in our DFT code (PAW, 480 eV, dipole correction) relaxed up to 6 Å on each side of the interface, and the same atoms of each slab alone, for up to three pairs of endings. The values are those of the pair with the highest work of separation less the cost of its two cuts, which is the potential's less what the bare slabs gain in DFT. Band edges are those of the unstrained bulk crystals in HSE06, plus any spin–orbit shift, lined up by the atoms' potentials in each slab's middle, and followed to the interface along any field there. The spin–orbit shifts of Bi₁₂GeO₂₀ are HSE06's own, on that build. They're how far the whole zone's edges move, against the mean potential, when the coupling is turned on. The spin–orbit shifts of La₂SiO₅ are from r²SCAN in VASP.", "check_against_measurements": {"summary": "The valence offsets were compared with published measurements on 103 pairs, whatever face was measured, and the conduction offsets on 40, many of them derived from measured gaps. They were 0.91 and 0.93 eV off (root mean square). Half of the valence offsets were within 0.38 eV, but 19 missed by over 1 eV, and the worst by 3.9 eV. Sorted afterwards, those with a face that is said to be made neutral by a partly filled plane, or with a warning of a field, did no better than predicting no change, and those with a gap of over 6 eV were about 1.2 eV off. The work and the dipole are unchecked. About a fifth of the library was added after this comparison: most of its magnets, ordered alloys and semimetals, every crystal of over 24 atoms, and those with Pr, Nd or a noble gas.", "properties": {"valence offset": {"bar": "missed, with a mean error in a change of 0.92 eV, against a bar of 0.35 and 1.76 for predicting no change", "least_change_taken_as_resolved": "0.95 eV"}, "conduction offset": {"bar": "missed, with a mean error in a change of 0.70 eV, against a bar of 0.35 and 1.42 for predicting no change", "least_change_taken_as_resolved": "0.95 eV"}}}, "warnings": ["Only those faces of La₂SiO₅ that have small cells were tried, so it may have one of lower energy.", "Only those faces of Bi₁₂GeO₂₀ that have small cells were tried, so it may have one of lower energy.", "Nothing tests how far the two crystals would react in time, or whether this interface could be grown. Other faces, endings or oxygen contents can give very different values."], "caution": "Some of these results are doubtful; see the notes after them.", "substrate": {"formula": "La2SiO5", "space_group": "P2_1/c", "lattice_lengths_A": [9.279, 7.502, 7.012], "face": "(100)", "cells_in_the_ending": 1, "outer_planes_before_relaxing": "La₂O₂, O₂ at 0.4 Å, Si₂O₂ at 1.0 Å, O₄ at 2.6 Å", "on_the_relaxed_bare_face": "each element's outermost atom lies at a depth of 0.0 Å for O, 0.1 Å for La and 0.6 Å for Si", "hse06_gap_eV": 6.24, "r2scan_rvv10_gap_without_spin_orbit_coupling_eV": 5.07, "spin_orbit_coupling_included": true, "bare_ionisation_energy_eV": 6.04, "bare_electron_affinity_eV": -0.2}, "film": {"formula": "Bi12GeO20", "space_group": "I23", "lattice_lengths_A": [10.113, 10.113, 10.113], "face": "(100)", "cells_in_the_ending": 1, "outer_planes_before_relaxing": "O₂, Bi₂GeO₄ at 1.0 Å, Bi₂ at 1.2 Å, O₂ at 2.0 Å", "on_the_relaxed_bare_face": "each element's outermost atom lies at a depth of 0.0 Å for O, 0.8 Å for Ge and 0.9 Å for Bi", "note": "The lattice lengths are the unstrained crystal's, and the bare levels the strained film's.", "hse06_gap_eV": 3.22, "r2scan_rvv10_gap_without_spin_orbit_coupling_eV": 2.82, "spin_orbit_coupling_included": true, "bare_ionisation_energy_eV": null, "bare_electron_affinity_eV": null}, "fit": "1 cell of Bi₁₂GeO₂₀(100) on 2 of La₂SiO₅(100), with [010] along [01-1], in 105.2 Å² and 324 atoms; the film is strained by +4.9% and −1.9% in the plane and −0.4% along its normal", "values": {"valence_offset_eV": null, "conduction_offset_eV": null, "work_of_separation_J_per_m2": null, "shortest_distance_across_A": 2.11, "interface_dipole_eV": null, "alignment": null}, "standard_errors": {"valence_offset_eV": null, "conduction_offset_eV": null, "interface_dipole_eV": null}, "definitions": {"valence_offset_eV": "The film's valence edge less the substrate's.", "conduction_offset_eV": "The film's conduction edge less the substrate's.", "work_of_separation_J_per_m2": "The energy to part the interface into two relaxed slabs, with the film still strained.", "shortest_distance_across_A": "The shortest distance between an atom of the substrate and one of the film.", "interface_dipole_eV": "How far joining raises the film's levels against the substrate's, from where a common vacuum level puts them.", "standard_errors": "Rough allowances for tied endings, a field in a slab, charge in r²SCAN's bands or a semimetal's gap on the k-mesh. They aren't statistical, and leave out the method's own error."}, "search": ["La₂SiO₅ ends, before relaxing and in one cell of its face, in La₂O₂, O₂ at 0.4 Å, Si₂O₂ at 1.0 Å, O₄ at 2.6 Å", "Bi₁₂GeO₂₀ ends, before relaxing and in one cell of its face, in O₂, Bi₂GeO₄ at 1.0 Å, Bi₂ at 1.2 Å, O₂ at 2.0 Å", "Bi₁₂GeO₂₀ is chiral, and the search may have laid it in either hand"], "other_endings": null, "bonding": "shortest distance across 2.11 Å (Bi–O, the film's atom first); contacts within 1.17 times their covalent radii and 0.7 Å of both atoms' shortest: Bi–O 2.9 per nm² at 2.11–2.28 Å, O–La 5.7 per nm² at 2.34–2.78 Å", "structure": {"cell_A": [[7.012, 7.502, 0.0], [-7.012, 7.502, 0.0], [0.0, 0.0, 60.48]], "symbols": "O O La La O O Si Si O O O O O O La La La La O O O O O O Si Si O O La La O O O O La La O O Si Si O O O O O O La La La La O O O O O O Si Si O O La La O O O O La La O O Si Si O O O O O O La La La La O O O O O O Si Si O O La La O O O O La La O O Si Si O O O O O O La La La La O O O O O O Si Si O O La La O O O O La La O O Si Si O O O O O O La La La La O O O O O O Si Si O O La La O O O O La La O O Si Si O O O O O O La La La La O O O O O O Si Si O O La La O O O O Bi Bi Bi Bi O O O O O O O O Bi Bi Bi Bi O O O O Bi Bi O O Ge O O Bi Bi O O O O Bi Bi Bi Bi O O O O O O O O Bi Bi Bi Bi O O O O Bi Bi O O Ge O O Bi Bi O O O O Bi Bi Bi Bi O O O O O O O O Bi Bi Bi Bi O O O O Bi Bi O O Ge O O Bi Bi O O O O Bi Bi Bi Bi O O O O O O O O Bi Bi Bi Bi O O O O Bi Bi O O Ge O O Bi Bi O O", "substrate_atoms": 192, "positions_from_the_learned_potential_A": [[-3.82, 9.56, 7.49], [-0.32, 9.19, 7.5], [3.08, 4.42, 7.46], [-0.43, 14.33, 7.46], [-1.63, 11.69, 7.44], [1.88, 7.06, 7.44], [-4.02, 8.07, 8.07], [-0.51, 10.67, 8.08], [0.81, 4.18, 8.11], [4.32, 7.07, 8.11], [-4.26, 8.32, 9.72], [-0.76, 10.43, 9.72], [3.13, 4.63, 9.71], [-0.37, 14.11, 9.71], [0.79, 4.69, 10.6], [4.3, 6.56, 10.6], [-2.99, 10.24, 10.84], [0.52, 1.01, 10.84], [1.76, 2.82, 11.73], [-1.75, 8.43, 11.73], [2.02, 6.49, 11.8], [-1.49, 12.26, 11.8], [-2.89, 10.72, 13.31], [-6.4, 8.03, 13.31], [1.83, 6.92, 13.36], [-1.68, 11.84, 13.36], [-0.41, 10.97, 13.94], [-3.92, 7.78, 13.94], [1.92, 2.6, 14.15], [-1.58, 8.66, 14.15], [1.59, 5.65, 14.31], [5.09, 5.61, 14.31], [0.29, 1.86, 15.94], [-3.22, 9.4, 15.94], [-0.05, 12.41, 16.1], [3.46, 6.35, 16.1], [2.29, 4.03, 16.32], [5.79, 7.22, 16.32], [0.05, 0.58, 16.9], [-3.46, 10.67, 16.9], [-2.25, 11.78, 16.95], [1.26, 6.97, 16.95], [-0.15, 8.5, 18.48], [-3.66, 10.26, 18.48], [0.12, 4.7, 18.53], [3.62, 6.55, 18.53], [-2.15, 12.19, 19.42], [1.36, 6.57, 19.42], [1.06, 2.82, 19.63], [-2.44, 8.44, 19.63], [-1.2, 10.3, 20.52], [-4.71, 8.45, 20.52], [6.07, 6.51, 20.58], [2.57, 4.74, 20.58], [1.16, 3.22, 22.1], [-2.35, 8.03, 22.1], [5.88, 6.92, 22.15], [2.37, 4.34, 22.15], [-3.38, 10.97, 22.73], [0.13, 0.28, 22.73], [-1.04, 10.1, 22.95], [-4.55, 8.66, 22.95], [-1.37, 13.15, 23.11], [2.13, 5.61, 23.11], [-2.68, 9.36, 24.74], [0.83, 1.89, 24.74], [4.0, 4.91, 24.9], [0.5, 6.35, 24.9], [-0.67, 11.53, 25.12], [2.83, 7.22, 25.12], [-2.91, 8.09, 25.69], [0.59, 3.17, 25.69], [1.8, 4.28, 25.74], [5.31, 6.97, 25.74], [-3.14, 8.46, 27.27], [0.39, 2.75, 27.26], [4.19, 4.67, 27.27], [0.6, 6.49, 27.27], [1.89, 4.68, 28.24], [5.42, 6.56, 28.22], [-1.95, 10.32, 28.4], [-5.42, 8.44, 28.56], [-4.19, 10.3, 29.31], [-0.7, 8.43, 29.17], [3.09, 6.58, 29.06], [-0.41, 12.2, 29.39], [-1.8, 10.67, 30.93], [-5.37, 8.13, 31.08], [2.93, 6.76, 30.69], [-0.5, 11.66, 30.93], [0.48, 3.18, 31.61], [-2.88, 7.96, 31.72], [-4.17, 10.54, 31.77], [-0.55, 8.38, 31.48], [2.69, 5.3, 31.27], [-0.52, 12.97, 31.92], [3.19, 9.56, 7.49], [-0.32, 1.68, 7.5], [-3.93, 4.42, 7.46], [-0.43, 6.83, 7.46], [-1.63, 4.18, 7.44], [-5.14, 7.06, 7.44], [3.0, 8.07, 8.07], [-0.51, 3.17, 8.08], [0.81, 11.68, 8.11], [-2.7, 7.07, 8.11], [2.75, 8.32, 9.72], [-0.76, 2.93, 9.72], [-3.88, 4.63, 9.71], [-0.37, 6.61, 9.71], [0.79, 12.2, 10.6], [-2.71, 6.56, 10.6], [4.02, 10.24, 10.84], [0.52, 8.51, 10.84], [1.76, 10.32, 11.73], [5.26, 8.43, 11.73], [-4.99, 6.49, 11.8], [-1.49, 4.76, 11.8], [-2.89, 3.22, 13.31], [0.61, 8.03, 13.31], [-5.18, 6.92, 13.36], [-1.68, 4.34, 13.36], [-0.41, 3.47, 13.94], [3.09, 7.78, 13.94], [1.92, 10.1, 14.15], [5.43, 8.66, 14.15], [1.59, 13.15, 14.31], [-1.92, 5.61, 14.31], [0.29, 9.36, 15.94], [3.79, 9.4, 15.94], [-0.05, 4.91, 16.1], [-3.55, 6.35, 16.1], [2.29, 11.53, 16.32], [-1.22, 7.22, 16.32], [0.05, 8.09, 16.9], [3.55, 10.67, 16.9], [-2.25, 4.28, 16.95], [-5.75, 6.97, 16.95], [-0.15, 0.99, 18.48], [3.36, 10.26, 18.48], [0.12, 12.2, 18.53], [-3.39, 6.55, 18.53], [-2.15, 4.69, 19.42], [-5.66, 6.57, 19.42], [1.06, 10.32, 19.63], [4.57, 8.44, 19.63], [-1.2, 2.8, 20.52], [2.3, 8.45, 20.52], [-0.94, 6.51, 20.58], [2.57, 12.25, 20.58], [1.16, 10.72, 22.1], [4.66, 8.03, 22.1], [-1.13, 6.92, 22.15], [2.37, 11.84, 22.15], [3.64, 10.97, 22.73], [0.13, 7.78, 22.73], [-1.04, 2.6, 22.95], [2.47, 8.66, 22.95], [-1.37, 5.65, 23.11], [-4.88, 5.61, 23.11], [4.34, 9.36, 24.74], [0.83, 9.4, 24.74], [-3.01, 4.91, 24.9], [0.5, 13.85, 24.9], [-0.67, 4.03, 25.12], [-4.18, 7.22, 25.12], [4.1, 8.09, 25.69], [0.59, 10.67, 25.69], [1.8, 11.78, 25.74], [-1.7, 6.97, 25.74], [3.94, 8.54, 27.24], [0.38, 10.28, 27.26], [-2.87, 4.71, 27.33], [0.69, 14.04, 27.34], [1.9, 12.2, 28.26], [-1.63, 6.51, 28.21], [-1.86, 2.82, 28.46], [1.61, 8.41, 28.26], [2.83, 10.23, 29.19], [-0.67, 0.95, 29.32], [-3.9, 6.52, 29.63], [-0.31, 4.79, 29.52], [-1.96, 3.41, 30.87], [1.68, 7.83, 30.75], [-4.12, 7.07, 31.17], [-0.58, 4.29, 31.08], [0.75, 10.71, 31.35], [4.19, 7.66, 31.18], [3.01, 9.86, 31.54], [-0.67, 0.92, 31.87], [-4.47, 5.83, 32.19], [-0.67, 5.6, 32.07], [-0.39, 2.83, 53.03], [-5.26, 8.02, 53.04], [2.74, 6.46, 52.55], [-1.38, 11.92, 52.55], [6.45, 8.06, 52.6], [1.93, 2.81, 52.59], [0.71, 5.89, 52.14], [0.65, 12.48, 52.13], [-2.1, 6.57, 52.05], [-3.56, 4.28, 52.07], [3.27, 4.52, 51.93], [5.11, 6.35, 51.91], [-3.6, 9.16, 51.36], [4.96, 9.2, 51.36], [1.79, 10.88, 51.27], [-0.44, 7.49, 51.27], [-4.16, 7.0, 51.53], [-1.51, 3.86, 51.53], [-1.17, 10.98, 50.71], [2.53, 7.39, 50.7], [0.99, 3.06, 50.58], [-6.63, 7.82, 50.59], [4.26, 8.24, 49.57], [-2.9, 10.12, 49.56], [-0.19, 6.32, 49.48], [1.55, 12.05, 49.49], [0.68, 1.69, 49.49], [-1.94, 8.3, 49.3], [3.31, 10.06, 49.31], [-0.38, 12.88, 49.26], [1.75, 5.48, 49.27], [-0.72, 1.91, 48.47], [-4.93, 8.96, 48.47], [-0.9, 11.18, 48.05], [2.28, 7.18, 48.05], [-4.18, 6.64, 47.66], [-1.47, 4.22, 47.66], [-0.61, 7.92, 47.59], [1.98, 10.44, 47.6], [0.68, 13.73, 47.47], [0.68, 4.63, 47.47], [5.04, 6.56, 46.96], [3.36, 4.3, 46.96], [-3.87, 4.54, 46.9], [-1.78, 6.32, 46.9], [3.39, 9.18, 46.37], [-2.03, 9.18, 46.38], [1.77, 3.17, 46.21], [6.61, 7.7, 46.21], [3.05, 6.97, 46.15], [-1.66, 11.38, 46.14], [-1.15, 3.51, 45.73], [-4.5, 7.35, 45.73], [0.69, 10.64, 45.42], [0.7, 7.72, 45.42], [-2.75, 8.18, 44.53], [4.13, 10.18, 44.53], [-0.15, 13.79, 44.53], [1.51, 4.58, 44.53], [0.69, 9.18, 44.4], [5.02, 8.31, 44.28], [-3.65, 10.06, 44.29], [-0.38, 5.42, 44.23], [1.75, 12.95, 44.23], [-0.76, 9.18, 43.38], [2.13, 9.18, 43.38], [-0.93, 3.66, 43.04], [-4.71, 7.21, 43.04], [2.83, 6.64, 42.62], [-1.47, 11.72, 42.62], [6.4, 7.92, 42.55], [1.98, 2.94, 42.56], [0.68, 6.23, 42.43], [0.68, 12.14, 42.43], [-1.97, 6.56, 41.92], [-3.65, 4.3, 41.92], [3.15, 4.54, 41.86], [5.23, 6.32, 41.86], [-3.62, 9.18, 41.34], [4.98, 9.18, 41.34], [1.77, 10.67, 41.18], [-0.4, 7.7, 41.17], [-3.96, 6.97, 41.11], [-1.66, 3.88, 41.11], [-1.15, 11.01, 40.69], [2.52, 7.35, 40.69], [0.69, 3.14, 40.38], [-6.32, 7.72, 40.38], [4.26, 8.18, 39.49], [-2.88, 10.18, 39.49], [-0.15, 6.28, 39.49], [1.51, 12.08, 39.49], [0.69, 1.68, 39.37], [-1.99, 8.31, 39.24], [3.36, 10.06, 39.25], [-0.38, 12.92, 39.19], [1.75, 5.45, 39.19], [-0.73, 1.74, 38.3], [-4.87, 9.11, 38.37], [-0.99, 11.24, 37.95], [2.45, 7.12, 37.94], [-4.23, 6.63, 37.62], [-1.4, 4.27, 37.63], [-0.64, 7.92, 37.58], [1.94, 10.44, 37.65], [0.63, 13.77, 37.37], [0.69, 4.71, 37.35], [5.16, 6.54, 36.36], [3.37, 4.42, 36.63], [-3.9, 4.51, 36.92], [-1.82, 6.34, 36.87], [3.43, 9.18, 36.3], [-2.09, 9.2, 36.35], [1.79, 3.24, 35.91], [-0.18, 0.32, 36.09], [3.09, 6.9, 35.95], [-1.63, 11.37, 35.97], [-1.25, 3.69, 35.58], [-4.63, 7.46, 35.75], [0.67, 10.49, 35.61], [0.48, 7.52, 35.35], [-2.9, 8.17, 34.59], [3.8, 10.55, 34.73], [0.14, 14.72, 33.95], [1.43, 4.7, 34.38], [0.58, 9.1, 34.55], [4.88, 9.41, 33.4], [-3.86, 9.95, 34.16], [-0.42, 5.55, 34.34], [0.92, 12.87, 33.47], [-0.91, 9.24, 33.64], [1.99, 9.09, 33.55]], "relaxed_positions_A": [[-3.82, 9.56, 7.49], [-0.32, 9.19, 7.5], [3.08, 4.42, 7.46], [-0.43, 14.33, 7.46], [-1.63, 11.69, 7.44], [1.88, 7.06, 7.44], [-4.02, 8.07, 8.07], [-0.51, 10.67, 8.08], [0.81, 4.18, 8.11], [4.32, 7.07, 8.11], [-4.26, 8.32, 9.72], [-0.76, 10.43, 9.72], [3.13, 4.63, 9.71], [-0.37, 14.11, 9.71], [0.79, 4.69, 10.6], [4.3, 6.56, 10.6], [-2.99, 10.24, 10.84], [0.52, 1.01, 10.84], [1.76, 2.82, 11.73], [-1.75, 8.43, 11.73], [2.02, 6.49, 11.8], [-1.49, 12.26, 11.8], [-2.89, 10.72, 13.31], [-6.4, 8.03, 13.31], [1.83, 6.92, 13.36], [-1.68, 11.84, 13.36], [-0.41, 10.97, 13.94], [-3.92, 7.78, 13.94], [1.92, 2.6, 14.15], [-1.58, 8.66, 14.15], [1.59, 5.65, 14.31], [5.09, 5.61, 14.31], [0.29, 1.86, 15.94], [-3.22, 9.4, 15.94], [-0.05, 12.41, 16.1], [3.46, 6.35, 16.1], [2.29, 4.03, 16.32], [5.79, 7.22, 16.32], [0.05, 0.58, 16.9], [-3.46, 10.67, 16.9], [-2.25, 11.78, 16.95], [1.26, 6.97, 16.95], [-0.15, 8.5, 18.48], [-3.66, 10.26, 18.48], [0.12, 4.7, 18.53], [3.62, 6.55, 18.53], [-2.15, 12.19, 19.42], [1.36, 6.57, 19.42], [1.06, 2.82, 19.63], [-2.44, 8.44, 19.63], [-1.2, 10.3, 20.52], [-4.71, 8.45, 20.52], [6.07, 6.51, 20.58], [2.57, 4.74, 20.58], [1.16, 3.22, 22.1], [-2.35, 8.03, 22.1], [5.88, 6.92, 22.15], [2.37, 4.34, 22.15], [-3.38, 10.97, 22.73], [0.13, 0.28, 22.73], [-1.04, 10.1, 22.95], [-4.55, 8.66, 22.95], [-1.37, 13.15, 23.11], [2.13, 5.61, 23.11], [-2.68, 9.36, 24.74], [0.83, 1.89, 24.74], [4.0, 4.91, 24.9], [0.5, 6.35, 24.9], [-0.67, 11.53, 25.12], [2.83, 7.22, 25.12], [-2.91, 8.09, 25.69], [0.59, 3.17, 25.69], [1.8, 4.28, 25.74], [5.31, 6.97, 25.74], [-3.13, 8.46, 27.28], [0.39, 2.75, 27.27], [4.18, 4.67, 27.3], [0.6, 6.5, 27.3], [1.89, 4.68, 28.23], [5.41, 6.57, 28.21], [-1.94, 10.32, 28.41], [-5.42, 8.43, 28.57], [-4.18, 10.31, 29.32], [-0.7, 8.42, 29.2], [3.09, 6.58, 29.09], [-0.41, 12.21, 29.4], [-1.78, 10.67, 30.96], [-5.36, 8.12, 31.11], [2.93, 6.76, 30.72], [-0.49, 11.67, 30.94], [0.49, 3.18, 31.64], [-2.88, 7.96, 31.78], [-4.16, 10.54, 31.76], [-0.56, 8.39, 31.48], [2.7, 5.31, 31.32], [-0.53, 12.97, 31.94], [3.19, 9.56, 7.49], [-0.32, 1.68, 7.5], [-3.93, 4.42, 7.46], [-0.43, 6.83, 7.46], [-1.63, 4.18, 7.44], [-5.14, 7.06, 7.44], [3.0, 8.07, 8.07], [-0.51, 3.17, 8.08], [0.81, 11.68, 8.11], [-2.7, 7.07, 8.11], [2.75, 8.32, 9.72], [-0.76, 2.93, 9.72], [-3.88, 4.63, 9.71], [-0.37, 6.61, 9.71], [0.79, 12.2, 10.6], [-2.71, 6.56, 10.6], [4.02, 10.24, 10.84], [0.52, 8.51, 10.84], [1.76, 10.32, 11.73], [5.26, 8.43, 11.73], [-4.99, 6.49, 11.8], [-1.49, 4.76, 11.8], [-2.89, 3.22, 13.31], [0.61, 8.03, 13.31], [-5.18, 6.92, 13.36], [-1.68, 4.34, 13.36], [-0.41, 3.47, 13.94], [3.09, 7.78, 13.94], [1.92, 10.1, 14.15], [5.43, 8.66, 14.15], [1.59, 13.15, 14.31], [-1.92, 5.61, 14.31], [0.29, 9.36, 15.94], [3.79, 9.4, 15.94], [-0.05, 4.91, 16.1], [-3.55, 6.35, 16.1], [2.29, 11.53, 16.32], [-1.22, 7.22, 16.32], [0.05, 8.09, 16.9], [3.55, 10.67, 16.9], [-2.25, 4.28, 16.95], [-5.75, 6.97, 16.95], [-0.15, 0.99, 18.48], [3.36, 10.26, 18.48], [0.12, 12.2, 18.53], [-3.39, 6.55, 18.53], [-2.15, 4.69, 19.42], [-5.66, 6.57, 19.42], [1.06, 10.32, 19.63], [4.57, 8.44, 19.63], [-1.2, 2.8, 20.52], [2.3, 8.45, 20.52], [-0.94, 6.51, 20.58], [2.57, 12.25, 20.58], [1.16, 10.72, 22.1], [4.66, 8.03, 22.1], [-1.13, 6.92, 22.15], [2.37, 11.84, 22.15], [3.64, 10.97, 22.73], [0.13, 7.78, 22.73], [-1.04, 2.6, 22.95], [2.47, 8.66, 22.95], [-1.37, 5.65, 23.11], [-4.88, 5.61, 23.11], [4.34, 9.36, 24.74], [0.83, 9.4, 24.74], [-3.01, 4.91, 24.9], [0.5, 13.85, 24.9], [-0.67, 4.03, 25.12], [-4.18, 7.22, 25.12], [4.1, 8.09, 25.69], [0.59, 10.67, 25.69], [1.8, 11.78, 25.74], [-1.7, 6.97, 25.74], [3.94, 8.53, 27.25], [0.38, 10.28, 27.27], [-2.87, 4.7, 27.36], [0.69, 14.06, 27.36], [1.89, 12.19, 28.25], [-1.63, 6.52, 28.2], [-1.86, 2.82, 28.47], [1.62, 8.41, 28.27], [2.84, 10.24, 29.21], [-0.66, 0.94, 29.34], [-3.89, 6.52, 29.66], [-0.32, 4.79, 29.54], [-1.95, 3.39, 30.92], [1.68, 7.84, 30.78], [-4.12, 7.07, 31.2], [-0.57, 4.29, 31.1], [0.77, 10.74, 31.38], [4.19, 7.66, 31.22], [3.01, 9.86, 31.54], [-0.67, 0.93, 31.88], [-4.45, 5.82, 32.23], [-0.66, 5.6, 32.09], [-0.38, 2.86, 53.03], [-5.26, 8.05, 53.04], [2.74, 6.49, 52.55], [-1.37, 11.95, 52.55], [6.46, 8.09, 52.6], [1.94, 2.84, 52.59], [0.72, 5.92, 52.15], [0.66, 12.51, 52.14], [-2.09, 6.6, 52.06], [-3.55, 4.31, 52.07], [3.28, 4.55, 51.93], [5.12, 6.37, 51.91], [-3.59, 9.19, 51.36], [4.97, 9.22, 51.37], [1.8, 10.9, 51.27], [-0.43, 7.51, 51.27], [-4.15, 7.03, 51.53], [-1.5, 3.89, 51.53], [-1.16, 11.0, 50.71], [2.54, 7.42, 50.71], [1.0, 3.09, 50.58], [-6.62, 7.84, 50.59], [4.27, 8.27, 49.57], [-2.89, 10.15, 49.57], [-0.18, 6.34, 49.49], [1.56, 12.08, 49.49], [0.69, 1.71, 49.5], [-1.93, 8.33, 49.31], [3.32, 10.09, 49.32], [-0.37, 12.91, 49.27], [1.75, 5.51, 49.27], [-0.72, 1.94, 48.48], [-4.92, 8.99, 48.47], [-0.89, 11.21, 48.05], [2.28, 7.21, 48.05], [-4.17, 6.67, 47.66], [-1.46, 4.25, 47.66], [-0.6, 7.95, 47.6], [1.99, 10.47, 47.6], [0.69, 13.76, 47.47], [0.69, 4.66, 47.47], [5.05, 6.59, 46.97], [3.37, 4.33, 46.97], [-3.86, 4.57, 46.9], [-1.77, 6.35, 46.9], [3.4, 9.21, 46.38], [-2.02, 9.21, 46.38], [1.78, 3.2, 46.22], [6.62, 7.73, 46.21], [3.06, 7.0, 46.15], [-1.66, 11.41, 46.15], [-1.14, 3.53, 45.73], [-4.49, 7.38, 45.73], [0.7, 10.67, 45.42], [0.7, 7.75, 45.42], [-2.74, 8.21, 44.53], [4.14, 10.21, 44.53], [-0.14, 13.81, 44.53], [1.52, 4.61, 44.54], [0.69, 9.21, 44.41], [5.03, 8.33, 44.29], [-3.64, 10.08, 44.3], [-0.37, 5.44, 44.23], [1.76, 12.98, 44.23], [-0.75, 9.21, 43.38], [2.14, 9.2, 43.39], [-0.92, 3.68, 43.05], [-4.7, 7.23, 43.04], [2.84, 6.67, 42.62], [-1.46, 11.75, 42.63], [6.41, 7.95, 42.56], [1.99, 2.97, 42.56], [0.69, 6.26, 42.43], [0.69, 12.16, 42.43], [-1.96, 6.59, 41.93], [-3.65, 4.33, 41.93], [3.16, 4.57, 41.86], [5.24, 6.35, 41.87], [-3.61, 9.21, 41.34], [4.99, 9.21, 41.34], [1.78, 10.7, 41.18], [-0.39, 7.73, 41.17], [-3.95, 7.0, 41.11], [-1.66, 3.91, 41.11], [-1.14, 11.04, 40.7], [2.52, 7.38, 40.69], [0.7, 3.17, 40.38], [-6.31, 7.75, 40.39], [4.27, 8.21, 39.49], [-2.88, 10.21, 39.49], [-0.14, 6.31, 39.49], [1.52, 12.11, 39.5], [0.69, 1.71, 39.37], [-1.98, 8.33, 39.25], [3.37, 10.08, 39.26], [-0.37, 12.94, 39.19], [1.76, 5.48, 39.19], [-0.74, 1.78, 38.33], [-4.86, 9.13, 38.38], [-1.0, 11.27, 37.97], [2.48, 7.13, 37.94], [-4.22, 6.65, 37.61], [-1.39, 4.27, 37.66], [-0.64, 7.94, 37.57], [1.94, 10.46, 37.65], [0.64, 13.78, 37.37], [0.7, 4.71, 37.38], [5.18, 6.53, 36.35], [3.36, 4.44, 36.65], [-3.89, 4.52, 36.93], [-1.81, 6.36, 36.88], [3.43, 9.19, 36.32], [-2.09, 9.21, 36.37], [1.8, 3.25, 35.94], [-0.18, 0.32, 36.06], [3.1, 6.9, 35.94], [-1.63, 11.38, 35.98], [-1.22, 3.69, 35.62], [-4.63, 7.46, 35.75], [0.66, 10.49, 35.65], [0.49, 7.53, 35.36], [-2.89, 8.2, 34.58], [3.83, 10.54, 34.74], [0.15, 14.71, 33.96], [1.43, 4.73, 34.44], [0.6, 9.12, 34.57], [4.93, 9.37, 33.48], [-3.84, 9.98, 34.18], [-0.42, 5.56, 34.36], [0.93, 12.85, 33.48], [-0.9, 9.27, 33.67], [2.03, 9.14, 33.6]], "largest_force_eV_per_A": 0.045}, "notes_on_the_results": {"warnings": ["The slab of Bi₁₂GeO₂₀ carries a field. The values are less sure for that.", "The joined cell has rearranged, moving an atom of O in Bi₁₂GeO₂₀ by 1.3 Å, and another search could end elsewhere.", "The comparison with measurements had no search of the whole zone, and took every spin–orbit shift from r²SCAN, so it doesn't test how the edges of Bi₁₂GeO₂₀ are found here."], "why_null": "Values of bare_ionisation_energy_eV, bare_electron_affinity_eV, valence_offset_eV, conduction_offset_eV, work_of_separation_J_per_m2, interface_dipole_eV, alignment and other_endings that aren't known to be sound are left out."}, "run_times": ["structure search with the learned potential PET-MAD and D3 (324 atoms): 1,199 s on 16 vCPUs (Intel Xeon).", "r²SCAN+rVV10 potentials and edges of a bulk crystal in our DFT code, 2 runs (32 to 33 atoms): 10 to 19 s each on 16 vCPUs (AMD EPYC, Intel Xeon).", "HSE06 band edges of a bulk crystal in our DFT code, 2 runs (32 to 33 atoms): 12 to 19 s each on 60 vCPUs (AMD EPYC).", "r²SCAN+rVV10 relaxation of a slab in our DFT code, 5 runs (132 to 324 atoms): 158 to 2,361 s each on 16 vCPUs (AMD EPYC).", "r²SCAN+rVV10 single point of a slab in our DFT code, 5 runs (132 to 324 atoms): 67 to 608 s each on 16 vCPUs (AMD EPYC, Intel Xeon).", "HSE06 band edges of La₂SiO₅, at listed points and over the zone, in our DFT code (32 atoms): 32 s on 16 vCPUs (AMD EPYC).", "HSE06 band edges of Bi₁₂GeO₂₀, at listed points and over the zone, in our DFT code (33 atoms): 41 s on 16 vCPUs (AMD EPYC).", "HSE06 band edges of Bi₁₂GeO₂₀ over the zone, without and with spin–orbit coupling, each started from r²SCAN, in our DFT code (33 atoms): 782 s on 16 vCPUs (Intel Xeon)."]}